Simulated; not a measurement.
{"reaction": "TaCl5 + CH3 → TaCl4 + CH3Cl", "what": "Abstraction in the gas: CH3 takes Cl from Ta.", "about": "One reaction of two uncharged molecules in the gas. The first is a precursor for atomic layer or chemical vapour deposition, a fragment of one or the product of its earlier exchanges, and the other a co-reactant, etchant, by-product or radical that it may meet. Such reactions run where doses overlap, and are only analogues of those on a surface. The reaction was listed by rule, so the same pair may react faster in another way, and its molecules may never have been made. Each is taken as a monomer, though some, such as BH3 and many of Al's, dimerise. Formulas show which atoms are joined, and no multiple bonds.", "method": {"program": "PySCF 2.15.1, in Gaussian basis sets with density fitting. Elements beyond Kr have scalar-relativistic core potentials, and lighter ones no relativity.", "search": "The learned potential OrbMol-v2 searched each molecule's shapes, conformers and spins. It sought the path from random guesses with the bonds half made, and by drawing the free molecules together, and followed each saddle down on both sides. Isomers of one complex are taken to interconvert freely.", "structures": "The lowest few forms of each molecule and the lowest path's saddles were relaxed in ωB97X-D3(BJ), in def2-TZVP with def2-SVP on C and H. So were that path's intermediates, and the reactants' complex and the deepest one where the potential binds them by over 34 kJ/mol, in one whole spin. That functional also gave the harmonic vibrations (by finite differences), the dipoles, the Mayer bond orders and the Hirshfeld charges, whose free atoms are spherical, spin-restricted Hartree–Fock ones.", "energies": "Single points on those structures in def2-TZVPD, with no counterpoise correction. ωB97M-V is the main method, and each molecule has the spin that is lowest in it. Open shells are unrestricted, and so is a singlet saddle, pair's complex or molecule with a partly filled d shell, where ωB97X-D3(BJ) finds that lower. Those states were tested for stability only in that functional, from which the others start. The d⁰ molecules of Cr, Ru and Os were tested too, unless a doubt says otherwise, but are taken as open shells only where all four functionals prefer that by 8 kJ/mol or more, since exact exchange favours it. Other singlet molecules are restricted and untested. r²SCAN has no exact exchange, and usually puts barriers too low. Spin–orbit coupling is left out, but for the levels of free O, OH and halogen atoms, which are from separate first-order PBE0 runs in our DFT code.", "CCSD(T)": "On restricted Hartree–Fock orbitals with a frozen core, in def2-TZVPP, plus MP2's change on going to def2-QZVPP. It isn't extrapolated to a complete basis. Transition metals' outer s and p shells, and the d shells of Ga to Br and In to I, are correlated in these valence bases with no counterpoise correction, which overbinds their saddles and complexes (by up to 26 kJ/mol, or 39%, in a few tests in MP2).", "thermal_terms": "Ideal gases at 1 bar, of rigid rotors with unscaled harmonic vibrations, each in one conformer. The entropy of modes under about 100 cm⁻¹ is damped by Grimme's formula. All the methods share these terms.", "rates": "Transition-state theory from the free reactants over each saddle, with Eckart's tunnelling. That is in series with their meeting, as hard spheres 5 Å across, and with the products' parting, by detailed balance with such a meeting (or for a single product, with its falling apart at kT/h). They're forward rates, in the limit of high pressure, with any complex in a steady state. An error of 10 kJ/mol changes one eightfold at 300 °C. The shared entropies' error can be tenfold too, and isn't in the spread."}, "known_errors": ["Against measurements on small molecules, ωB97M-V missed three of our five marks. Its reaction enthalpies are off by 7 kJ/mol on average (8%) in 27 cases with no transition metal, which passed, and by 20 (24%) in 14 with one, which missed. Its 16 rates of abstraction are off threefold on average, which passed. Its 12 other rates are off twentyfold, and their changes between like cases by 106%, which missed. The worst are its only two of transition metals: Ti(NMe2)4 with NH3 is ten million times too slow, for no known reason, and Fe(CO)4 with H2, which changes spin, 20,000 times too fast. Its 20 activation energies are off by 7 kJ/mol (42%), which missed. In that order CCSD(T), which lacks that Ti case, is off by 6%, 16%, elevenfold, eightfold and 21%. Four more cases have no calculated rate. Nearly all the rates are of silanes and germanes, and none is of Mo, W, Ru, Rh or Ir, nor of an exchange between centres, a silylation, an addition to an oxo or a transfer of O.", "In 47 random cases with a rate, most of them small, a separate search from other random starts gave one over ten times higher in 1 (2%), by 300,000 times, and over ten times lower in 2.", "DFT refines only the potential's lowest saddle for a stage, unless that fails. "], "molecules": {"TaCl5": {"spin": "singlet", "reacting_bonds": ["Ta–Cl 2.27 Å, order 1.22"], "charges_e": ["Ta +0.61"], "dipole_D": 0.0, "symmetry_number": 6}, "CH3": {"spin": "doublet", "dipole_D": 0.0, "symmetry_number": 6}, "TaCl4": {"spin": "doublet", "charges_e": ["Ta +0.54"], "dipole_D": 0.01, "symmetry_number": 4}, "CH3Cl": {"spin": "singlet", "reacting_bonds": ["C–Cl 1.77 Å, order 0.97"], "charges_e": ["C -0.08"], "dipole_D": 1.95, "symmetry_number": 3}}, "reaction_enthalpy_at_298_K_kJ_mol": {"ωB97M-V": -13.5, "PW6B95-D3(BJ)": -0.6, "PBE0-D3(BJ)": -0.2, "r²SCAN-D4": 29.1, "CCSD(T)": 6.3, "range": "42.6 kJ/mol, 429% of their mean size", "signs": "differ"}, "of_which_zero_point_kJ_mol": 17.2, "reaction_entropy_at_298_K_J_mol_K": 23.3, "ωB97M-V_reaction_free_energy_at_1_bar_kJ_mol": {"100 °C": -21.9, "200 °C": -23.5, "300 °C": -24.7, "400 °C": -25.7}, "paths": [{"whole_spin": "doublet", "tries": 264, "path": "The lowest found. A lower one may exist.", "stages": [{"saddle_between": "the reactants' complex and the products' complex, by descents in DFT", "imaginary_mode_cm-1": "589i", "enthalpy_over_the_free_reactants_at_298_K_kJ_mol": {"ωB97M-V": 42.9, "PW6B95-D3(BJ)": 26.6, "PBE0-D3(BJ)": 25.8, "r²SCAN-D4": 25.3, "CCSD(T)": 46.0, "range": "20.7 kJ/mol, 62% of their mean size", "signs": "agree"}, "of_which_zero_point_kJ_mol": 11.3, "entropy_at_298_K_J_mol_K": -124.7, "parting": ["Ta–Cl 2.34 Å, order 1.01"], "forming": ["C–Cl 2.31 Å, order 0.33"], "other_bonds_between_the_two": ["Ta–C 3.95 Å, order 0.17"], "charge_on_the_first_reactants_atoms_e": -0.09, "spin_on_them": 0.42, "structure_Å": "Ta 0.00 0.00 0.00; Cl -0.72 1.67 1.47; Cl 0.63 -1.76 -1.37; Cl -2.18 -0.30 -0.61; Cl 1.18 1.54 -1.19; Cl 1.09 -0.98 1.75; C 0.03 3.81 1.05; H -0.50 4.30 1.88; H 1.11 3.68 1.15; H -0.36 3.97 0.04"}], "lowest_complexes_found": [{"what": "the products' complex", "enthalpy_over_the_free_reactants_at_298_K_kJ_mol": {"ωB97M-V": -48.8, "PW6B95-D3(BJ)": -33.4, "PBE0-D3(BJ)": -33.4, "r²SCAN-D4": -0.8, "range": "48.0 kJ/mol, 165% of their mean size", "signs": "too near zero to tell"}, "entropy_at_298_K_J_mol_K": -118.1, "parting": ["Ta–Cl 2.66 Å, order 0.37"], "forming": ["C–Cl 1.78 Å, order 0.92"], "charge_on_the_first_reactants_atoms_e": -0.15, "spin_on_them": 0.99}, {"what": "the reactants' complex", "enthalpy_over_the_free_reactants_at_298_K_kJ_mol": {"ωB97M-V": -22.5, "PW6B95-D3(BJ)": -25.9, "PBE0-D3(BJ)": -23.1, "r²SCAN-D4": -20.3, "range": "5.6 kJ/mol, 24% of their mean size", "signs": "agree"}, "entropy_at_298_K_J_mol_K": -127.3, "parting": ["Ta–Cl 2.31 Å, order 1.16"], "forming": ["C–Cl 3.26 Å, order 0.00"], "other_bonds_between_the_two": ["Ta–C 2.82 Å, order 0.36"], "charge_on_the_first_reactants_atoms_e": -0.12, "spin_on_them": 0.22}]}], "rates": {"°C": [100, 200, 300, 400], "log10_rate_constant_cm3_per_molecule_and_s": {"ωB97M-V": [-18.9, -17.6, -16.6, -16.0], "PW6B95-D3(BJ)": [-16.6, -15.7, -15.2, -14.7], "PBE0-D3(BJ)": [-16.5, -15.7, -15.1, -14.7], "r²SCAN-D4": [-16.5, -15.7, -15.1, -14.7], "CCSD(T)": [-19.3, -17.9, -16.9, -16.2], "range": [2.8, 2.2, 1.8, 1.5]}, "ωB97M-V_log10_chance_per_collision": [-9.7, -8.4, -7.5, -6.9], "ωB97M-V_limited_at_300_°C_by": "a saddle", "ωB97M-V_tunnelling_factor_at_the_highest_saddle": [1.3, 1.2, 1.1, 1.1]}, "doubts": ["An open 5d shell has strong spin–orbit coupling, which is left out, and can move these energies by tens of kJ/mol."], "run_times": ["search over shapes, conformers and spins, with the learned potential OrbMol-v2, 4 runs (4 to 6 atoms): 13 to 21 s each on 4 vCPUs (AMD EPYC).", "ωB97X-D3(BJ) relaxations and vibrations, and single points in four functionals, in PySCF (6 atoms): 623 s on 8 vCPUs (AMD EPYC).", "ωB97X-D3(BJ) relaxations and vibrations, and single points in four functionals, in PySCF, 2 runs (4 to 5 atoms): 17 to 38 s each on 4 vCPUs (AMD EPYC).", "ωB97X-D3(BJ) relaxations and vibrations, and single points in four functionals, in PySCF (5 atoms): 549 s on 16 vCPUs (AMD EPYC).", "search for a reaction's path, with the learned potential OrbMol-v2, 2 runs (10 atoms): 307 to 408 s each on 16 vCPUs (AMD EPYC).", "ωB97X-D3(BJ) saddle search and vibrations, and single points in four functionals, in PySCF (10 atoms): 3,612 s on 8 vCPUs (AMD EPYC).", "ωB97X-D3(BJ) relaxation of a complex, its vibrations, and single points in four functionals, in PySCF, 2 runs (10 atoms): 1,224 to 1,992 s each on 8 vCPUs (AMD EPYC).", "CCSD(T) in a triple-zeta basis, and MP2 in that and a quadruple-zeta one, in PySCF (10 atoms): 8,384 s on 32 vCPUs (AMD EPYC).", "CCSD(T) in a triple-zeta basis, and MP2 in that and a quadruple-zeta one, in PySCF, 2 runs (5 to 6 atoms): 460 to 1,364 s each on 16 vCPUs (AMD EPYC).", "CCSD(T) in a triple-zeta basis, and MP2 in that and a quadruple-zeta one, in PySCF, 2 runs (4 to 5 atoms): 11 to 18 s each on 4 vCPUs (AMD EPYC)."]}